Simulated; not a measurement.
{"material": "Pm-3m NdHg(100) on I-42m Cu₂ZnSiTe₄(001)", "family": "metals on semiconductors and insulators", "design": {"substrate": "Cu2ZnSiTe4", "film": "NdHg", "fit": 1}, "method": "One abrupt interface between two stoichiometric slabs in vacuum, at 0 K, with the film strained to the substrate. Indices are on the axes of each space group's standard setting. Each crystal was relaxed beforehand in r²SCAN+rVV10 in VASP. The learned potential PET-MAD ranked its faces and endings, and with D3 chose the arrangement, and but for magnetic metals and some other magnets set the film's thinning and inner displacements and each slab's far face, which DFT holds as they are. r²SCAN+rVV10 in our DFT code (PAW, 480 eV, dipole correction) relaxed up to 6 Å on each side of the interface, and the same atoms of each slab alone, for up to three pairs of endings. The values are those of the pair with the highest work of separation less the cost of its two cuts, which is the potential's less what the bare slabs gain in DFT. Band edges are those of the unstrained bulk crystals in HSE06, plus any spin–orbit shift from r²SCAN in VASP, lined up by the atoms' potentials in each slab's middle, and followed to the interface along any field there.", "check_against_measurements": {"summary": "The barriers were compared with published measurements on 249 pairs, whatever face was measured and with a pair's two barriers related by its measured gap, and were 0.45 eV off for electrons and 0.53 for holes (root mean square), with the largest misses on wide gaps. Their differences between two substrates under one metal beat predicting none, though for electrons only narrowly without the gaps of over 5 eV, but those between two metals on one substrate didn't: they were 0.44 eV off against 0.38, though 70% of those measured at 0.2 eV or more had the right sign. The works were compared with those of 62 pairs, mostly from liquid drops on ceramics or glass and then raised by 28% (the median by which the solid metals' calculated surface energies exceed their liquids' measured surface tensions), and were 0.76 J/m² too high on average, most of all on nitrides, SiC and diamond, and their differences were worse than predicting none (1.04 against 0.54 J/m²). The dipole is unchecked. Where two metals' barriers were calculated to differ by 0.65 eV or more, the measured difference was typically a third of that, so a ranking of metals is the calculation's, and may not hold in real contacts. The 25 electron barriers that were calculated at 0.6 eV or less, with 1.5 eV or more for holes, were 0.5 eV too low on average. About a fifth of the library was added after this comparison: most of its magnets, ordered alloys and semimetals, every crystal of over 24 atoms, and those with Pr, Nd or a noble gas. Eleven electron barriers with those metals, seven of them Cr's, were then 0.77 eV off, or 0.43 without Cr on BN, which was 2.2 eV too low. Three more were stopped unfinished.", "properties": {"electron barrier": {"bar": "missed, with an error in a change of substrate of 0.63 eV, against a bar of 0.40 and 1.31 for predicting no change", "least_change_taken_as_resolved": "0.65 eV"}, "hole barrier": {"bar": "missed, with an error in a change of substrate of 0.80 eV, against a bar of 0.40 and 1.71 for predicting no change", "least_change_taken_as_resolved": "0.8 eV"}}, "failed": {"a barrier's change between two metals on one substrate": "an error of 0.44 eV, against a bar of 0.40 and 0.38 for predicting no change", "work of separation": "an error in a change of 1.04 J/m², against a bar of 0.45 and 0.54 for predicting no change"}}, "warnings": ["The 4f electrons of Nd are held in the core, as for a trivalent atom, by pslibrary's PAW files with an added f projector that was set by agreement with VASP.", "Nothing tests how far the two crystals would react in time, or whether this interface could be grown. Other faces, endings or oxygen contents can give very different values."], "caution": "Some of these results are doubtful; see the notes after them.", "substrate": {"formula": "Cu2ZnSiTe4", "space_group": "I-42m", "lattice_lengths_A": [5.952, 5.952, 11.845], "face": "(001)", "cells_in_the_ending": 1, "outer_planes_before_relaxing": "Cu, Te₂ at 1.4 Å, ZnSi at 3.0 Å (the cut goes through a plane of Cu₂, and leaves it partly filled, with Cu)", "on_the_relaxed_bare_face": "each element's outermost atom lies at a depth of 0.0 Å for Te, 0.9 Å for Cu, 1.5 Å for Si and 1.5 Å for Zn", "hse06_gap_eV": 0.88, "r2scan_rvv10_gap_without_spin_orbit_coupling_eV": 0.5, "spin_orbit_coupling_included": true, "bare_ionisation_energy_eV": 5.04, "bare_electron_affinity_eV": 4.17}, "film": {"formula": "NdHg", "space_group": "Pm-3m", "lattice_lengths_A": [3.8, 3.8, 3.8], "face": "(100)", "cells_in_the_ending": 1, "outer_planes_before_relaxing": "Nd, Hg at 1.9 Å", "on_the_relaxed_bare_face": "each element's outermost atom lies at a depth of 0.0 Å for Nd and 1.7 Å for Hg", "note": "The lattice lengths are the unstrained crystal's, and the bare levels the strained film's.", "bare_work_function_eV": 3.22}, "fit": "5 cells of NdHg(100) on 2 of Cu₂ZnSiTe₄(001), with [02-1] along [110], in 70.9 Å² and 104 atoms; the film is strained by −0.9% and −0.9% in the plane and +1.6% along its normal", "values": {"electron_barrier_eV": 0.71, "hole_barrier_eV": 0.17, "work_of_separation_J_per_m2": 2.33, "shortest_distance_across_A": 2.85, "interface_dipole_eV": -1.66}, "standard_errors": {"electron_barrier_eV": 0.2, "hole_barrier_eV": 0.2, "interface_dipole_eV": 0.2}, "definitions": {"electron_barrier_eV": "The substrate's conduction edge less the Fermi level.", "hole_barrier_eV": "The Fermi level less the substrate's valence edge.", "work_of_separation_J_per_m2": "The energy to part the interface into two relaxed slabs, with the film still strained.", "shortest_distance_across_A": "The shortest distance between an atom of the substrate and one of the film.", "interface_dipole_eV": "How far joining raises the film's levels against the substrate's, from where a common vacuum level puts them.", "standard_errors": "Rough allowances for tied endings, a field in a slab, charge in r²SCAN's bands or a semimetal's gap on the k-mesh. They aren't statistical, and leave out the method's own error."}, "search": ["the learned potential PET-MAD, with D3's dispersion, relaxed 32 placings of 2 pairs of endings, and has a work of separation of 2.19 J/m² for this one", "Cu₂ZnSiTe₄ ends, before relaxing and in one cell of its face, in Cu, Te₂ at 1.4 Å, ZnSi at 3.0 Å (the cut goes through a plane of Cu₂, and leaves it partly filled, with Cu)", "NdHg ends, before relaxing and in one cell of its face, in Nd, Hg at 1.9 Å", "the potential has no spin, and was given La in place of Nd"], "other_endings": ["in the same DFT with NdHg ending in Hg, Nd at 1.9 Å, which ranks 1.55 J/m² behind: electron barrier 0.37 eV, hole barrier 0.51 eV, dipole −0.31 eV and work of separation 0.90 J/m², with a bare work function of 4.22 eV for NdHg and Hg–Cu nearest across (its joined cell's furthest atom, of Hg, moved 0.58 Å; less sure, for a rearranged bare slab)"], "bonding": "shortest distance across 2.85 Å (Nd–Cu, the film's atom first); contacts within 1.17 times their covalent radii and 0.7 Å of both atoms' shortest: Nd–Cu 7.1 per nm² at 2.85–3.06 Å, Hg–Cu 1.4 per nm² at 2.90 Å, Nd–Si 1.4 per nm² at 2.92 Å, Nd–Te 19.8 per nm² at 3.02–3.36 Å", "structure": {"cell_A": [[5.952, 5.952, 0.0], [-5.952, 5.952, 0.0], [0.0, 0.0, 51.2]], "symbols": "Cu Te Te Zn Si Te Te Cu Cu Te Te Zn Si Te Te Cu Cu Te Te Zn Si Te Te Cu Cu Te Te Zn Si Te Te Cu Cu Te Te Zn Si Te Te Cu Cu Te Te Zn Si Te Te Cu Cu Te Te Zn Si Te Te Cu Cu Te Te Zn Si Te Te Cu Hg Nd Hg Nd Hg Nd Hg Nd Hg Nd Hg Nd Hg Nd Hg Nd Hg Nd Hg Nd Hg Nd Hg Nd Hg Nd Hg Nd Hg Nd Hg Nd Hg Nd Hg Nd Hg Nd Hg Nd", "substrate_atoms": 64, "positions_from_the_learned_potential_A": [[2.96, 5.99, 6.88], [1.22, 4.36, 7.02], [-1.2, 7.56, 7.02], [-2.98, 8.92, 8.52], [5.95, 5.95, 8.59], [4.49, 4.51, 10.12], [-4.49, 7.39, 10.12], [-0.0, 8.93, 11.55], [2.98, 5.95, 11.55], [-1.54, 7.49, 12.97], [1.54, 4.42, 12.97], [5.95, 5.95, 14.51], [2.98, 2.98, 14.51], [1.54, 1.54, 16.04], [4.42, 4.42, 16.04], [2.98, 5.95, 17.47], [-0.0, 8.93, 17.47], [1.44, 4.51, 18.89], [-1.44, 7.39, 18.89], [2.98, 2.98, 20.43], [5.95, 5.95, 20.43], [4.51, 4.51, 21.97], [1.44, 1.44, 21.97], [-0.0, 8.93, 23.39], [2.98, 5.95, 23.39], [-1.78, 7.69, 24.73], [1.39, 4.65, 24.98], [-5.81, 5.92, 26.2], [2.29, 4.07, 27.31], [-4.27, 6.75, 28.3], [4.24, 5.64, 28.24], [0.66, 4.49, 28.91], [-2.99, 5.99, 6.88], [1.22, 10.31, 7.02], [-1.2, 1.61, 7.02], [2.97, 8.92, 8.52], [-0.0, 5.95, 8.59], [-1.46, 4.51, 10.12], [1.46, 7.39, 10.12], [-0.0, 2.98, 11.55], [-2.98, 5.95, 11.55], [4.42, 7.49, 12.97], [1.54, 10.37, 12.97], [-0.0, 5.95, 14.51], [2.98, 8.93, 14.51], [1.54, 7.49, 16.04], [-1.54, 4.42, 16.04], [-2.98, 5.95, 17.47], [-0.0, 2.98, 17.47], [1.44, 10.46, 18.89], [4.51, 7.39, 18.89], [2.98, 8.93, 20.43], [-0.0, 5.95, 20.43], [-1.44, 4.51, 21.97], [1.44, 7.39, 21.97], [-0.0, 2.98, 23.39], [-2.98, 5.95, 23.39], [-1.43, 1.48, 24.76], [1.62, 10.23, 24.82], [-0.59, 5.92, 26.14], [2.64, 8.31, 26.34], [-0.09, 7.71, 28.42], [-1.7, 3.96, 27.77], [-2.36, 8.13, 27.14], [4.24, 5.61, 44.32], [0.68, 10.37, 42.45], [4.26, 5.61, 40.43], [0.68, 10.36, 38.38], [4.25, 5.6, 36.45], [0.76, 10.35, 34.45], [4.48, 5.53, 32.38], [0.74, 10.26, 30.14], [-2.9, 3.23, 44.32], [-0.51, 2.04, 42.45], [-2.89, 3.23, 40.43], [-0.51, 2.03, 38.38], [-2.89, 3.22, 36.45], [-0.57, 2.05, 34.4], [-2.92, 3.24, 32.29], [-0.6, 2.12, 30.2], [0.67, 4.42, 44.32], [3.06, 3.23, 42.45], [0.68, 4.42, 40.43], [3.06, 3.22, 38.38], [0.68, 4.41, 36.45], [3.01, 3.24, 34.22], [0.58, 4.35, 32.22], [3.1, 3.14, 30.02], [-0.52, 7.99, 44.32], [1.87, 6.8, 42.45], [-0.51, 7.99, 40.43], [1.87, 6.79, 38.38], [-0.51, 7.98, 36.45], [1.88, 6.73, 34.4], [-0.42, 8.07, 32.45], [2.06, 6.57, 30.49], [-4.09, 6.8, 44.32], [-1.7, 5.61, 42.45], [-4.08, 6.8, 40.43], [-1.7, 5.6, 38.38], [-4.08, 6.79, 36.45], [-1.67, 5.64, 34.37], [-4.24, 6.77, 32.42], [-1.86, 5.81, 30.38]], "relaxed_positions_A": [[2.96, 5.99, 6.88], [1.22, 4.36, 7.02], [-1.2, 7.56, 7.02], [-2.98, 8.92, 8.52], [5.95, 5.95, 8.59], [4.49, 4.51, 10.12], [-4.49, 7.39, 10.12], [0.0, 8.93, 11.55], [2.98, 5.95, 11.55], [-1.54, 7.49, 12.97], [1.54, 4.42, 12.97], [5.95, 5.95, 14.51], [2.98, 2.98, 14.51], [1.54, 1.54, 16.04], [4.42, 4.42, 16.04], [2.98, 5.95, 17.47], [0.0, 8.93, 17.47], [1.44, 4.51, 18.89], [-1.44, 7.39, 18.89], [2.98, 2.98, 20.43], [5.95, 5.95, 20.43], [4.51, 4.51, 21.97], [1.44, 1.44, 21.97], [0.0, 8.93, 23.39], [2.98, 5.95, 23.39], [-1.8, 7.73, 24.79], [1.5, 4.55, 24.9], [-5.82, 5.94, 26.15], [2.18, 4.17, 27.35], [-4.31, 6.72, 28.4], [4.26, 5.64, 28.17], [0.58, 4.62, 28.96], [-2.99, 5.99, 6.88], [1.22, 10.31, 7.02], [-1.2, 1.61, 7.02], [2.97, 8.92, 8.52], [-0.0, 5.95, 8.59], [-1.46, 4.51, 10.12], [1.46, 7.39, 10.12], [0.0, 2.98, 11.55], [-2.98, 5.95, 11.55], [4.42, 7.49, 12.97], [1.54, 10.37, 12.97], [0.0, 5.95, 14.51], [2.98, 8.93, 14.51], [1.54, 7.49, 16.04], [-1.54, 4.42, 16.04], [-2.98, 5.95, 17.47], [0.0, 2.98, 17.47], [1.44, 10.46, 18.89], [4.51, 7.39, 18.89], [2.98, 8.93, 20.43], [0.0, 5.95, 20.43], [-1.44, 4.51, 21.97], [1.44, 7.39, 21.97], [0.0, 2.98, 23.39], [-2.98, 5.95, 23.39], [-1.49, 1.51, 24.76], [1.62, 10.22, 24.84], [-0.66, 5.68, 25.69], [2.64, 8.35, 26.45], [-0.4, 7.91, 28.6], [-1.6, 4.06, 27.64], [-2.52, 8.22, 27.15], [4.13, 5.67, 43.75], [0.57, 10.43, 41.88], [4.15, 5.68, 39.86], [0.57, 10.43, 37.81], [4.14, 5.67, 35.88], [0.56, 10.41, 34.1], [4.16, 5.78, 32.24], [0.43, 10.4, 30.28], [-3.01, 3.29, 43.75], [-0.62, 2.1, 41.88], [-3.0, 3.3, 39.86], [-0.62, 2.1, 37.81], [-3.0, 3.29, 35.88], [-0.6, 2.2, 33.97], [-3.07, 3.21, 32.03], [-0.58, 2.2, 30.12], [0.56, 4.48, 43.75], [2.95, 3.29, 41.88], [0.57, 4.49, 39.86], [2.95, 3.29, 37.81], [0.57, 4.48, 35.88], [2.95, 3.3, 33.85], [0.59, 4.64, 31.86], [2.97, 3.22, 30.0], [-0.63, 8.05, 43.75], [1.76, 6.86, 41.88], [-0.62, 8.06, 39.86], [1.76, 6.86, 37.81], [-0.62, 8.05, 35.88], [1.76, 6.79, 34.04], [-0.5, 7.97, 32.26], [2.04, 6.83, 30.02], [-4.2, 6.86, 43.75], [-1.82, 5.67, 41.88], [-4.19, 6.87, 39.86], [-1.81, 5.67, 37.81], [-4.19, 6.86, 35.88], [-1.79, 5.65, 34.04], [-4.26, 6.81, 32.3], [-1.98, 5.67, 30.27]], "largest_force_eV_per_A": 0.05}, "notes_on_the_results": {"known_limit": "Against measurements of liquid metals on crystals with a gap, this method's works of separation did worse than predicting no change. They are those of ideal, clean faces, and can be many times the measured ones, above all on diamond, SiC and nitrides. Our DFT code often warns that a k-mesh, which is shifted off Γ, lacks the crystal's symmetry. For 107 bulk crystals with that warning, the HSE06 gaps were within 0.1 eV of VASP's. Its effect on the slabs is untested. ", "warnings": ["Cu₂ZnSiTe₄'s bare levels, and so the dipole, are those of its partly filled plane, and may be far from a real surface's. So may the line-up, where the crystals hardly bond.", "The Fermi level has reached r²SCAN's own valence band, whose carriers hold it back, so the barriers are less sure. The edges are read just behind the relaxed atoms.", "The joined cell has rearranged, moving an atom of Cu in Cu₂ZnSiTe₄ by 3.4 Å, and another search could end elsewhere.", "The crystals have begun to react or mix, and the values include that. These atoms have lost at least half of their shortest bonds to their own crystal, and are bonded to the other: 1 Si of Cu₂ZnSiTe₄ (from Te to Nd), 1 Cu of Cu₂ZnSiTe₄ (from Te to Nd) and 1 Te of Cu₂ZnSiTe₄ (from Zn to Nd).", "Alone, the slab of Cu₂ZnSiTe₄ has rearranged, moving an atom of Cu by 2.4 Å. Its bare levels are that slab's, and the work is measured against it."]}, "run_times": ["structure search with the learned potential PET-MAD and D3 (104 atoms): 115 s on 16 vCPUs (AMD EPYC).", "r²SCAN+rVV10 potentials and edges of a bulk crystal in our DFT code (8 atoms): 8 s on 16 vCPUs (AMD EPYC).", "HSE06 band edges of a bulk crystal in our DFT code (8 atoms): 17 s on 16 vCPUs (AMD EPYC).", "r²SCAN+rVV10 relaxation of a slab in our DFT code, 4 runs (40 to 104 atoms): 107 to 841 s each on 16 vCPUs (AMD EPYC, Intel Xeon).", "r²SCAN+rVV10 single point of a slab in our DFT code, 5 runs (40 to 104 atoms): 94 to 728 s each on 16 vCPUs (Intel Xeon).", "r²SCAN+rVV10 relaxation of a slab in our DFT code (104 atoms): 855 s on 16 vCPUs (Intel Xeon)."]}